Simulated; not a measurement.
{"formula": "Sr3V2O3S4", "space_group": "P6_3", "property": "phonon spectrum", "method": {"name": "harmonic phonons by finite displacements in r²SCAN", "program": "The DFT code for the forces and phonopy 4.13 for the dynamical matrices, with our own scripts for the force constants, their interpolation and the sums", "known_error": "In our tests of r²SCAN on magnetic insulators, mostly with a U, the highest optical frequency at Γ, without any longitudinal shift, was typically 1% from the measured one and at worst 35% (17 crystals), and the entropy, which lacks the spins' part, up to 22% too low (4). Those tests had phonopy's usual interpolation, and not this one, which hasn't been tested against measurement. It's least sure for the softest sound waves, which it can make too stiff or too soft, and so for the displacements, above all in layers, chains or molecules."}, "notes": ["The force constants are from frozen waves at 8 distinct wavevectors, on a superlattice that is at least 11 Å across. The softest waves were calculated again with more k-points.", "Its magnetic state has less symmetry than its space group, as has any distortion that comes with it, which can split modes, and where it makes two kinds of one named point, the softer is listed.", "The sums over the modes are given whether or not the crystal survives to each temperature, and leave out anharmonicity, thermal expansion and the spins' part.", "An instability between the calculated wavevectors could be missed, as could a weak one to a uniform strain.", "The Debye temperature is that of a Debye spectrum with the same mean frequency, and can lie far from the usual one, which rests on the sound waves.", "The remaining notes are on the crystal's structure and ground state.", "r²SCAN can choose the wrong magnetic order, or give one to a crystal that really has none."], "caution": "Some of these results are doubtful; see the notes after them.", "values": {"has_imaginary_modes": false, "highest_frequency_cm-1": 858, "optical_frequencies_at_gamma_cm-1": [54, 65, 69, 70, 72, 79, 81, 90, 90, 96, 102, 103, 105, 108, 110, 117, 130, 134, 144, 145, 146, 148, 150, 154, 162, 169, 174, 174, 180, 181, 199, 204, 204, 210, 220, 222, 228, 231, 235, 241, 243, 252, 253, 256, 257, 258, 271, 278, 279, 280, 282, 302, 310, 311, 314, 371, 386, 388, 388, 403, 404, 473, 475, 828, 828, 844, 847, 849, 851], "frequencies_at_zone_boundary_cm-1": {"M": [34, 34, 46, 50, 58, 59, 67, 68, 77, 85, 87, 93, 99, 101, 102, 105, 108, 114, 115, 117, 139, 144, 146, 147, 149, 150, 154, 165, 171, 175, 178, 178, 180, 192, 202, 204, 212, 220, 223, 226, 228, 230, 241, 244, 250, 254, 259, 261, 262, 271, 273, 276, 276, 283, 293, 305, 317, 334, 375, 379, 389, 393, 399, 402, 473, 474, 827, 840, 846, 846, 849, 851], "A": [47, 47, 63, 63, 67, 67, 79, 79, 87, 87, 97, 97, 106, 106, 109, 109, 126, 126, 129, 129, 130, 130, 134, 134, 136, 136, 145, 145, 172, 172, 180, 180, 183, 183, 206, 206, 214, 214, 221, 221, 236, 236, 243, 243, 262, 262, 266, 266, 270, 270, 276, 276, 287, 287, 289, 289, 292, 292, 355, 355, 391, 391, 396, 396, 503, 503, 840, 840, 842, 842, 856, 856], "L": [50, 50, 59, 59, 69, 69, 75, 75, 77, 77, 97, 97, 106, 106, 115, 115, 124, 124, 129, 129, 131, 131, 135, 135, 140, 140, 146, 146, 175, 175, 177, 177, 182, 182, 206, 206, 213, 213, 223, 223, 234, 234, 241, 241, 262, 262, 266, 266, 272, 272, 277, 277, 283, 283, 291, 291, 297, 297, 354, 354, 393, 393, 395, 395, 502, 502, 840, 840, 842, 842, 858, 858]}, "dispersion_cm-1": {"(ζ, 0, 0)": {"ζ = 0": [0, 0, 0, 54, 65, 69, 70, 72, 79, 81, 90, 90, 96, 102, 103, 105, 108, 110, 117, 130, 134, 144, 145, 146, 148, 150, 154, 162, 169, 174, 175, 180, 181, 199, 204, 204, 210, 220, 222, 228, 231, 235, 241, 243, 252, 253, 256, 257, 258, 271, 278, 279, 280, 282, 302, 310, 311, 315, 371, 386, 388, 388, 403, 404, 473, 475, 828, 828, 844, 847, 849, 851], "ζ = 1/4*": [20, 24, 42, 50, 61, 63, 70, 71, 76, 79, 91, 93, 96, 99, 103, 108, 110, 111, 117, 128, 134, 139, 144, 146, 147, 148, 154, 167, 169, 175, 177, 180, 181, 194, 203, 204, 211, 220, 224, 226, 230, 235, 241, 243, 251, 254, 258, 259, 260, 273, 276, 278, 280, 281, 296, 304, 313, 327, 373, 383, 388, 391, 401, 403, 473, 475, 827, 834, 845, 847, 848, 852], "ζ = 1/2": [34, 38, 46, 50, 58, 65, 67, 69, 78, 86, 87, 94, 98, 98, 102, 104, 108, 114, 114, 118, 135, 140, 142, 146, 147, 149, 155, 169, 171, 175, 178, 180, 181, 192, 203, 204, 211, 221, 222, 225, 230, 235, 241, 243, 250, 254, 260, 261, 262, 272, 274, 277, 277, 283, 291, 306, 314, 337, 375, 379, 389, 393, 399, 402, 473, 474, 827, 840, 846, 847, 850, 850]}, "(ζ, ζ, 0)": {"ζ = 0": [0, 0, 0, 54, 65, 69, 70, 72, 79, 81, 90, 90, 96, 102, 103, 105, 108, 110, 117, 130, 134, 144, 145, 146, 148, 150, 154, 162, 169, 174, 175, 180, 181, 199, 204, 204, 210, 220, 222, 228, 231, 235, 241, 243, 252, 253, 256, 257, 258, 271, 278, 279, 280, 282, 302, 310, 311, 315, 371, 386, 388, 388, 403, 404, 473, 475, 828, 828, 844, 847, 849, 851], "ζ = 1/3*": [40, 42, 43, 52, 53, 56, 63, 77, 80, 85, 94, 95, 97, 100, 105, 107, 109, 110, 113, 118, 120, 144, 144, 146, 148, 154, 158, 165, 170, 176, 177, 180, 181, 196, 203, 204, 212, 220, 222, 226, 229, 233, 241, 244, 250, 254, 260, 261, 264, 268, 273, 276, 280, 281, 287, 306, 327, 330, 377, 377, 388, 396, 396, 402, 474, 474, 829, 842, 843, 848, 848, 851], "ζ = 1/2": [34, 34, 46, 50, 58, 59, 67, 68, 77, 85, 87, 93, 99, 101, 102, 105, 108, 114, 115, 117, 139, 144, 146, 147, 149, 150, 154, 165, 171, 175, 178, 178, 180, 192, 202, 204, 212, 220, 223, 226, 228, 230, 241, 244, 250, 254, 259, 261, 262, 271, 273, 276, 276, 283, 293, 305, 317, 334, 375, 379, 389, 393, 399, 402, 473, 474, 827, 840, 846, 846, 849, 851]}, "(0, 0, ζ)": {"ζ = 0": [0, 0, 0, 54, 65, 69, 70, 72, 79, 81, 90, 90, 96, 102, 103, 105, 108, 110, 117, 130, 134, 144, 145, 146, 148, 150, 154, 162, 169, 174, 175, 180, 181, 199, 204, 204, 210, 220, 222, 228, 231, 235, 241, 243, 252, 253, 256, 257, 258, 271, 278, 279, 280, 282, 302, 310, 311, 315, 371, 386, 388, 388, 403, 404, 473, 475, 828, 828, 844, 847, 849, 851], "ζ = 1/4*": [33, 36, 55, 61, 68, 69, 71, 78, 81, 89, 93, 99, 100, 101, 106, 108, 114, 122, 123, 128, 134, 136, 137, 141, 142, 144, 151, 152, 155, 172, 176, 178, 185, 202, 205, 213, 216, 216, 224, 225, 230, 237, 242, 242, 246, 249, 261, 264, 266, 276, 278, 280, 281, 285, 295, 296, 304, 306, 359, 371, 388, 391, 398, 402, 489, 491, 832, 834, 845, 847, 849, 854], "ζ = 1/2": [47, 47, 63, 63, 67, 67, 79, 79, 87, 87, 97, 97, 106, 106, 109, 109, 126, 126, 129, 129, 130, 130, 134, 134, 136, 136, 145, 145, 172, 172, 180, 180, 183, 183, 206, 206, 214, 214, 221, 221, 236, 236, 243, 243, 262, 262, 266, 266, 270, 270, 276, 276, 287, 287, 289, 289, 292, 292, 355, 355, 391, 391, 396, 396, 503, 503, 840, 840, 842, 842, 856, 856]}}, "density_of_states": {"bin_width_cm-1": 50, "percent_of_modes": [3, 15, 19, 10, 16, 15, 3, 7, 1, 2, 1, 0, 0, 0, 0, 0, 6, 2]}, "mean_frequency_cm-1": 256, "mean_frequency_by_element_cm-1": {"Sr": 111, "V": 300, "O": 417, "S": 222}, "debye_temperature_of_the_mean_frequency_K": 491, "widest_gap_cm-1": 324, "branch_groups": [{"branches": 58, "range_cm-1": [0, 337], "kinetic_energy_percent": {"S": 39, "Sr": 31, "V": 16, "O": 14}}, {"branches": 6, "range_cm-1": [353, 404], "kinetic_energy_percent": {"O": 81, "S": 13}}, {"branches": 2, "range_cm-1": [473, 503], "kinetic_energy_percent": {"V": 46, "S": 32, "O": 21}}, {"branches": 6, "range_cm-1": [827, 858], "kinetic_energy_percent": {"O": 74, "V": 25}}], "zero_point_energy_meV_per_atom": 47.6, "vibrational_free_energy_meV_per_atom": {"50 K": 47, "100 K": 44, "200 K": 28, "298 K": 3, "600 K": -113, "1000 K": -324}, "vibrational_entropy_J_per_K_mol_atoms": {"50 K": 3.0, "100 K": 9.3, "200 K": 20.3, "298 K": 28.4, "600 K": 44.3, "1000 K": 56.7}, "isochoric_heat_capacity_J_per_K_mol_atoms": {"50 K": 5.7, "100 K": 12.6, "200 K": 18.9, "298 K": 21.4, "600 K": 23.8, "1000 K": 24.5}, "isochoric_specific_heat_at_298_K_J_per_g_K": 0.474, "mean_on_site_force_constant_N_per_m": {"Sr": 80, "V": 434, "O": 230, "S": 107}, "rms_displacement_along_one_axis_at_298_K_Å": {"Sr": 0.115, "V": 0.092, "O": 0.122, "S": 0.107}, "rms_displacement_along_one_axis_at_0_K_Å": {"Sr": 0.046, "V": 0.043, "O": 0.065, "S": 0.055}, "rms_displacement_by_axis_at_298_K_Å": {"Sr": {"c": 0.121, "perpendicular to c": 0.112}, "V": {"c": 0.085, "perpendicular to c": 0.095}, "O": {"c": 0.127, "perpendicular to c": 0.119}, "S": {"c": 0.094, "perpendicular to c": 0.114}}}, "structure": {"cell": {"a": 9.676, "c": 5.894}, "sites": [["Sr", "6c", 0.0643, 0.378, 0], ["V", "2a", 0, 0, 0.2733], ["V", "2b", "1/3", "2/3", 0.6319], ["O", "6c", 0.1491, 0.6109, 0.7332], ["S", "2b", "1/3", "2/3", 0.256], ["S", "6c", 0.0357, 0.2198, 0.5238]], "relaxed_in": "r²SCAN", "starting_structure": "a guess, made by putting other elements into another crystal's structure, and relaxing or resizing it with learned potentials"}, "ground_state": {"method": "r²SCAN", "program": "dft", "energy_above_hull_meV_per_atom": 0, "magnetic_order": "ferromagnetic", "kind_of_order_is_decided_in_this_method": false}, "notes_on_the_results": {"notes": ["For the interpolation, each force constant is shared among its pair's periodic images, with weights that fall as the seventh power of their distance, and the shares are then adjusted to meet Born and Huang's conditions of rotational invariance and zero stress. That leaves the modes at the superlattice's own wavevectors as they were calculated.", "With so small a gap the electrons are smeared by 0.15 eV, as a metal's are, which can put some of them across it.", "The band gap in r²SCAN is too small for Born charges, so the LO–TO splitting is left out near Γ, and the top of each band of modes may be too low. So may the highest frequency, and any gap between the bands may be too wide or not be real.", "The zone's boundary is listed only where a wave doubles the cell. The softest mode there has 57% of its kinetic energy on Sr, 17% on S, 14% on V and 12% on O.", "The forces are those of its calculated ferromagnetic order at 0 K.", "The dispersion's lines are in the reciprocal axes of the conventional cell, and run from Γ up to the wave that doubles the primitive cell. A point with * is interpolated, which is least sure for the lowest branches, and can make a real mode imaginary, or an imaginary one real. The moments make some equivalent directions unlike. Each line is only one of those, and its indices don't say which. Without the LO–TO splitting, its longitudinal modes may be too low at ζ = 0, and any interpolated point is less sure.", "The remaining notes are on the crystal's structure and ground state.", "The magnetic order is undecided, since the lowest states are too close to rank with confidence.", "A distortion to a lower symmetry shifts atoms by up to 0.01 Å, which is averaged out in the structure that is given.", "Without a U, the gap in r²SCAN of a compound with moments on an open d shell can be several times too narrow."]}, "run_times": {"this_property": ["r²SCAN single point, 434 runs (spin-polarised): from 76 s (24 atoms, 96 k-points) to 12 min (48 atoms, 128 k-points) on 16 vCPUs, summing to 33 h.", "phonopy, phonon spectrum and thermal properties from given force constants (24 atoms): 3 s on 4 vCPUs (Intel Xeon).", "phonopy, phonon spectrum and thermal properties from given force constants (24 atoms): 7 s on 1 vCPU (Intel Xeon).", "phonopy, phonon density of states from given force constants (24 atoms): 2 s on 1 vCPU (Intel Xeon).", "phonopy, phonon dispersion from given force constants (24 atoms): 1 s on 1 vCPU (Intel Xeon).", "Together these used 535 vCPU-hours."]}}